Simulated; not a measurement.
{"series": "Thermal ALD on HfSi(210) from Hf(CH3O)(MeCp)2(CH3)", "what_changes": "the co-reactant", "about": "These values are gathered from the members' own records, and the series may have further members that aren't given here. A pair of members is compared in the methods that have both. The methods disagree on it if two put it in opposite orders, each by more than any stated margin, and it's otherwise too close to tell if one is within that margin. Signs are counted likewise. A percentage is null where the mean size is within the margin. Agreement between methods doesn't show that they're right.", "quantities": [{"quantity": "the width of the film's window of self-limited growth up to 400 °C, in K (25 for each temperature in it)", "methods_and_checks": ["Our own mean-field simulations of thermal ALD on one face of the film, every 25 °C from 50 to 650 °C, with rate constants from plane-wave DFT: rev-vdW-DF2's structures and vibrations, and each functional's single points. Doses are 10 Pa of the precursor for 2 s and 100 Pa of each co-reactant for 10 s. optB88-vdW is close kin to rev-vdW-DF2, and RPBE has no dispersion, which can give a molecule a false barrier to landing. The model has only the film's own surface and buries free carbon only where a quantity says so, so it can miss the decomposition that ends a real window. It assumes that by-products never return, so that an uphill cycle can run, that a dose of Si or B limits itself, and that just one layer of a compound film can react in a cycle, and mixes freely. It also assumes that H and a co-reactant's own species don't crowd the precursor's, though in DFT's layers they do. Many windows rest on that, so a note gives rev-vdW-DF2's value with shared crowding where it differs. Each cycle has its own list of steps, whose choice can change a carbon-bearing precursor's growth hundreds of times, and decide whether there is any. A full layer can jam, since a step's products need their whole size in it, which can give a false lack of growth. Growth can be very sensitive to those sizes: making one residue 7% smaller cut one cycle's a hundredfold, and giving fragments that differ only in H their own sizes, in place of one, moved some onsets by over 200 K, in several functionals alike. Growth counts as the film's where it's near its composition, the precursor doesn't go on depositing with its residues, and no one foreign solid stays favoured, with over one atom a nm² of its foreign elements on the face, through all the doses (in unlimited growth, the precursor's) of the last cycle, or of most of the last ones where they swing. One usually is after some dose, so a real film may be impure. Growth doesn't count as self-limited where a longer dose of the precursor, or of a co-reactant with Al or Zn, was found to raise the deposit steeply, to several layers. All four functionals put every checked deposition from a halide, a carbonyl or RuO4 too far uphill, by about half of its enthalpy's mean size, so a lack of growth, or etching, may be false even where they agree. This model missed our pass mark against published processes (70% of each outcome right, and temperatures within 50 K, better than guessing their median and 75% in order). So did an earlier version, whose cases guided its changes. It ran at its own doses, on flat faces, and is fitted to no case, but wasn't built blind to any. Growth counted, self-limited or not, at any temperature that the paper tried, unless one foreign solid stayed favoured. The figures are rev-vdW-DF2's. Its new cases are too few for a pass. Of 6 processes that grew the metal, it grew it in 3, but all of those are just old cases with one more dose. In 6 that grew an oxide or a nitride, it grew no metal, but nothing else either. For 7 precursors, its temperatures of decomposition were a mean 219 K from the published ones (42% of the absolute temperature; +162 K with its sign), or 120 K (23%; +40 K) if their carbon can become graphite, against 85 K for guessing their median. Many of the published ones are only upper bounds, and one is disputed. On the old cases, which are no test of the changes, it grew the metal in 19 of the 24 that did (RPBE in 4, and rev-vdW-DF2 in 2 if every adsorbate crowds every other), and wrongly in 3 of the 11 that didn't. It was off by 78 K (16%; +58 K) in 18 lowest reported temperatures of growth, against 47 K for guessing, and by 267 K (50%; +255 K) in 8 of decomposition, or 126 K (24%; +37 K) with graphite, against 86 K. Temperatures outside 50 to 650 °C count as those ends, and without graphite 9 of the 15 precursors didn't decompose below 650 °C. Most of the processes that grew the metal burn the ligands of Ru, Rh or Ir, and none confirms the model's growth from a chloride, or of a silicide or an aluminide. The model also missed our pass mark on published processes for Co, Cu, Ni, Pt, W and four nitrides, with no silicide or aluminide among them. They were listed beforehand, but the model was then changed after runs on closely related cycles, and a few weren't calculated. In rev-vdW-DF2 it grew the metal in 13 of 15 that did (7 if every adsorbate crowds every other, and 4 in RPBE), though two of those were only a Cu precursor's own decomposition. The count stayed at 13 until more of nitrogen's steps were added, which made it 14, but that came after these results had been seen, so the gain is no test. It grew the metal in just 2 of 12 more that had been set aside as poorer tests. It grew a conducting nitride in 2 of 10 that did, and only from 450 °C. Of 28 that gave an oxide, another nitride or nothing, it wrongly grew the conductor in 11 (4 with that crowding), and nothing in 14. With O₂ or O₃ as the only co-reactant, all 12 processes of Co, Cu, Ni and W really gave oxides, but it gave the metal in 7. It was off by a mean 122 K (23% of the absolute temperature; +89 K with its sign) in 11 lowest reported temperatures of growth, most of all on the nitrides, against 79 K for guessing their median. In 11 temperatures of decomposition, many only bounds and none on Cu or Ni, it was off by 264 K (51%; +264 K), or 135 K (26%; +84 K) with graphite, against 66 K. Those figures count as 650 °C the 2 that didn't grow below that, and the 7 that didn't decompose (1 with graphite)."], "members": [{"member": "Si2Cl6 and then H2", "note": "The precursor's carbon has no sink in the model's main runs, so any that stays shuts the face, and limits the growth by assumption. A lack of deposition by the precursor alone, or a window's upper end, is therefore no sign that it's stable. In the other limit, if its carbon can also become graphite with no barrier, which may be too easy, the precursor alone first goes on depositing at 650 °C in rev-vdW-DF2. Only bare C atoms and chains become graphite, so any other fragments can jam the face, and delay that by over 100 K. ", "rev-vdW-DF2": 0.0, "r²SCAN+rVV10": 0.0, "optB88-vdW": 0.0, "RPBE": 0.0}, {"member": "Si2H6", "note": "The precursor's carbon has no sink in the model's main runs, so any that stays shuts the face, and limits the growth by assumption. A lack of deposition by the precursor alone, or a window's upper end, is therefore no sign that it's stable. In the other limit, if its carbon can also become graphite with no barrier, which may be too easy, the precursor alone first goes on depositing at 650 °C in rev-vdW-DF2. Only bare C atoms and chains become graphite, so any other fragments can jam the face, and delay that by over 100 K.", "rev-vdW-DF2": 0.0, "r²SCAN+rVV10": 0.0, "optB88-vdW": 0.0, "RPBE": 0.0}, {"member": "Si3H8", "note": "The precursor's carbon has no sink in the model's main runs, so any that stays shuts the face, and limits the growth by assumption. A lack of deposition by the precursor alone, or a window's upper end, is therefore no sign that it's stable. In the other limit, if its carbon can also become graphite with no barrier, which may be too easy, the precursor alone first goes on depositing at 650 °C in rev-vdW-DF2. Only bare C atoms and chains become graphite, so any other fragments can jam the face, and delay that by over 100 K.", "rev-vdW-DF2": 0.0, "r²SCAN+rVV10": 0.0, "optB88-vdW": 0.0, "RPBE": 0.0}, {"member": "SiCl4 and then H2", "note": "The precursor's carbon has no sink in the model's main runs, so any that stays shuts the face, and limits the growth by assumption. A lack of deposition by the precursor alone, or a window's upper end, is therefore no sign that it's stable. In the other limit, if its carbon can also become graphite with no barrier, which may be too easy, the precursor alone first goes on depositing at 650 °C in rev-vdW-DF2. Only bare C atoms and chains become graphite, so any other fragments can jam the face, and delay that by over 100 K. ", "rev-vdW-DF2": 0.0, "r²SCAN+rVV10": 0.0, "optB88-vdW": 0.0, "RPBE": 0.0}, {"member": "SiH2Cl2", "note": "The precursor's carbon has no sink in the model's main runs, so any that stays shuts the face, and limits the growth by assumption. A lack of deposition by the precursor alone, or a window's upper end, is therefore no sign that it's stable. In the other limit, if its carbon can also become graphite with no barrier, which may be too easy, the precursor alone first goes on depositing at 650 °C in rev-vdW-DF2. Only bare C atoms and chains become graphite, so any other fragments can jam the face, and delay that by over 100 K.", "rev-vdW-DF2": 0.0, "r²SCAN+rVV10": 0.0, "optB88-vdW": 0.0, "RPBE": 0.0}, {"member": "SiH2I2", "note": "The precursor's carbon has no sink in the model's main runs, so any that stays shuts the face, and limits the growth by assumption. A lack of deposition by the precursor alone, or a window's upper end, is therefore no sign that it's stable. In the other limit, if its carbon can also become graphite with no barrier, which may be too easy, the precursor alone first goes on depositing at 650 °C in rev-vdW-DF2. Only bare C atoms and chains become graphite, so any other fragments can jam the face, and delay that by over 100 K.", "rev-vdW-DF2": 0.0, "r²SCAN+rVV10": 0.0, "optB88-vdW": 0.0, "RPBE": 0.0}, {"member": "SiH3CH3", "note": "The precursor's carbon has no sink in the model's main runs, so any that stays shuts the face, and limits the growth by assumption. A lack of deposition by the precursor alone, or a window's upper end, is therefore no sign that it's stable. In the other limit, if its carbon can also become graphite with no barrier, which may be too easy, the precursor alone first goes on depositing at 650 °C in rev-vdW-DF2. Only bare C atoms and chains become graphite, so any other fragments can jam the face, and delay that by over 100 K.", "rev-vdW-DF2": 0.0, "r²SCAN+rVV10": 0.0, "optB88-vdW": 0.0, "RPBE": 0.0}, {"member": "SiH3Cl", "note": "The precursor's carbon has no sink in the model's main runs, so any that stays shuts the face, and limits the growth by assumption. A lack of deposition by the precursor alone, or a window's upper end, is therefore no sign that it's stable. In the other limit, if its carbon can also become graphite with no barrier, which may be too easy, the precursor alone first goes on depositing at 650 °C in rev-vdW-DF2. Only bare C atoms and chains become graphite, so any other fragments can jam the face, and delay that by over 100 K.", "rev-vdW-DF2": 0.0, "r²SCAN+rVV10": 0.0, "optB88-vdW": 0.0, "RPBE": 0.0}, {"member": "SiH3N(CH3)2", "note": "The precursor's carbon has no sink in the model's main runs, so any that stays shuts the face, and limits the growth by assumption. A lack of deposition by the precursor alone, or a window's upper end, is therefore no sign that it's stable. In the other limit, if its carbon can also become graphite with no barrier, which may be too easy, the precursor alone first goes on depositing at 650 °C in rev-vdW-DF2. Only bare C atoms and chains become graphite, so any other fragments can jam the face, and delay that by over 100 K.", "rev-vdW-DF2": 0.0, "r²SCAN+rVV10": 0.0, "optB88-vdW": 0.0, "RPBE": 0.0}, {"member": "SiH4", "note": "The precursor's carbon has no sink in the model's main runs, so any that stays shuts the face, and limits the growth by assumption. A lack of deposition by the precursor alone, or a window's upper end, is therefore no sign that it's stable. In the other limit, if its carbon can also become graphite with no barrier, which may be too easy, the precursor alone first goes on depositing at 650 °C in rev-vdW-DF2. Only bare C atoms and chains become graphite, so any other fragments can jam the face, and delay that by over 100 K.", "rev-vdW-DF2": 0.0, "r²SCAN+rVV10": 0.0, "optB88-vdW": 0.0, "RPBE": 0.0}, {"member": "SiH4 and then H2", "note": "The precursor's carbon has no sink in the model's main runs, so any that stays shuts the face, and limits the growth by assumption. A lack of deposition by the precursor alone, or a window's upper end, is therefore no sign that it's stable. In the other limit, if its carbon can also become graphite with no barrier, which may be too easy, the precursor alone first goes on depositing at 650 °C in rev-vdW-DF2. Only bare C atoms and chains become graphite, so any other fragments can jam the face, and delay that by over 100 K.", "rev-vdW-DF2": 0.0, "r²SCAN+rVV10": 0.0, "optB88-vdW": 0.0, "RPBE": 0.0}, {"member": "SiHCl3 and then H2", "note": "The precursor's carbon has no sink in the model's main runs, so any that stays shuts the face, and limits the growth by assumption. A lack of deposition by the precursor alone, or a window's upper end, is therefore no sign that it's stable. In the other limit, if its carbon can also become graphite with no barrier, which may be too easy, the precursor alone first goes on depositing at 650 °C in rev-vdW-DF2. Only bare C atoms and chains become graphite, so any other fragments can jam the face, and delay that by over 100 K. ", "rev-vdW-DF2": 0.0, "r²SCAN+rVV10": 0.0, "optB88-vdW": 0.0, "RPBE": 0.0}], "agreement": {"margin": 25.0, "all methods but RPBE": {"on_each_member's_sign": {"agree": 0, "disagree": 0, "too_close_to_tell": 12}, "on_each_pair's_order": {"agree": 0, "disagree": 0, "too_close_to_tell": 66}}, "all methods": {"on_each_member's_sign": {"agree": 0, "disagree": 0, "too_close_to_tell": 12}, "on_each_pair's_order": {"agree": 0, "disagree": 0, "too_close_to_tell": 66}}, "r²SCAN+rVV10 against rev-vdW-DF2": {"on_each_member's_sign": {"agree": 0, "disagree": 0, "too_close_to_tell": 12}, "on_each_pair's_order": {"agree": 0, "disagree": 0, "too_close_to_tell": 66}, "mean_difference": 0.0, "mean_absolute_difference_as_percent_of_the_mean_size": null, "mean_absolute_difference_in_changes_between_members_as_percent_of_their_mean_size": null}, "optB88-vdW against rev-vdW-DF2": {"on_each_member's_sign": {"agree": 0, "disagree": 0, "too_close_to_tell": 12}, "on_each_pair's_order": {"agree": 0, "disagree": 0, "too_close_to_tell": 66}, "mean_difference": 0.0, "mean_absolute_difference_as_percent_of_the_mean_size": null, "mean_absolute_difference_in_changes_between_members_as_percent_of_their_mean_size": null}, "RPBE against rev-vdW-DF2": {"on_each_member's_sign": {"agree": 0, "disagree": 0, "too_close_to_tell": 12}, "on_each_pair's_order": {"agree": 0, "disagree": 0, "too_close_to_tell": 66}, "mean_difference": 0.0, "mean_absolute_difference_as_percent_of_the_mean_size": null, "mean_absolute_difference_in_changes_between_members_as_percent_of_their_mean_size": null}}}]}